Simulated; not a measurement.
{"series": "Competing phases: perovskite BaTiO₃ with 1 Sr for Ba and 1 M for Ti in 8 formula units, with its cations in a quasi-random order, stress-free", "what_changes": "M", "about": "These values are gathered from the members' own records, and the series may have further members that aren't given here. A pair of members is compared in the methods that have both. The methods disagree on it if two put it in opposite orders, each by more than any stated margin, and it's otherwise too close to tell if one is within that margin. Signs are counted likewise. A percentage is null where the mean size is within the margin. Agreement between methods doesn't show that they're right.", "quantities": [{"quantity": "its energy over the compounds into which it could split, in meV per formula unit", "methods_and_checks": ["DFT in VASP at 0 K, in small ordered cells, from structures that the learned potential PET-MAD proposed. Each functional has its own relaxations, but for HSE06, which is on the r²SCAN+rVV10 structures. For such cells it has no check against measurements. A doped cell is one arrangement in one shape of cell, either of which can decide the sign of a change."], "members": [{"member": "Hf", "r²SCAN+rVV10": -6.5, "PBEsol": 2.1, "LDA": 7.0, "HSE06": -9.9}, {"member": "Zr", "r²SCAN+rVV10": -7.7, "PBEsol": 0.9, "LDA": 7.9, "HSE06": -13.0}], "agreement": {"margin": 1.5, "all methods": {"on_each_member's_sign": {"agree": 0, "disagree": 2}, "on_each_pair's_order": {"agree": 0, "disagree": 0, "too_close_to_tell": 1}}, "PBEsol against r²SCAN+rVV10": {"on_each_member's_sign": {"agree": 0, "disagree": 1, "too_close_to_tell": 1}, "on_each_pair's_order": {"agree": 0, "disagree": 0, "too_close_to_tell": 1}, "mean_difference": 8.6, "mean_absolute_difference_as_percent_of_the_mean_size": 121.1, "mean_absolute_difference_in_changes_between_members_as_percent_of_their_mean_size": null}, "LDA against r²SCAN+rVV10": {"on_each_member's_sign": {"agree": 0, "disagree": 2}, "on_each_pair's_order": {"agree": 0, "disagree": 0, "too_close_to_tell": 1}, "mean_difference": 14.6, "mean_absolute_difference_as_percent_of_the_mean_size": 204.9, "mean_absolute_difference_in_changes_between_members_as_percent_of_their_mean_size": null}, "HSE06 against r²SCAN+rVV10": {"on_each_member's_sign": {"agree": 2, "disagree": 0}, "on_each_pair's_order": {"agree": 0, "disagree": 0, "too_close_to_tell": 1}, "mean_difference": -4.35, "mean_absolute_difference_as_percent_of_the_mean_size": 61.3, "mean_absolute_difference_in_changes_between_members_as_percent_of_their_mean_size": null}}}]}